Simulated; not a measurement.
{"subject": "Segregation of Zn to the Σ3 (112)[1-10] symmetric tilt boundary of Rh (fcc)", "series": ["Guests at the Σ3 (112)[1-10] symmetric tilt boundary of Rh (fcc), in which the guest changes", "Zn at the grain boundaries of Rh (fcc), in which the boundary changes", "Zn at the Σ3 (112)[1-10] symmetric tilt boundary of fcc metals, in which the host changes"], "method": "Plane-wave PAW r²SCAN, at a cutoff of 450 eV, with no spin–orbit coupling, zero-point energy or entropy. The periodic cell has 128 sites and one guest for every 0.71 nm² of the boundary, 8.5 Å from its images. Its size is fixed, and its second boundary, whose atoms are held, is 12.6 Å away. The learned potential PET-MAD proposed forms at the boundary from 20 starts. r²SCAN relaxed 6 of those forms, mostly the likeliest to be lowest. The perfect crystal, in a cell of 108 sites, was searched likewise. The starts had the guest both on sites and in holes, and an atom that it replaces goes to the perfect crystal. A guest beside a vacancy wasn't tried, and a large one may lie lower there. Relaxations ran to 0.015 eV/Å, looser than the program's default, on 5 k-points with a Gaussian smearing of 0.25 eV. Each energy is a single point on 33 k-points, at a smearing of 0.15 eV, with a search for lower electronic states, extrapolated to no smearing. In those the program solves a few k-points and interpolates to the rest, which isn't its default, and the search's trials take a coarser mesh. The other cells' meshes are about as dense. The other methods are such single points on r²SCAN's lowest structures, scaled to their own volume of Rh: PBEsol (360 eV, lengths × 0.9943) and RPBE (360 eV, lengths × 1.0142). Neighbours are an element's atoms up to 1.25 times as far as its nearest. A segregation energy is a form's energy less that of the guest's lowest form in the perfect crystal, so a negative one means that the boundary binds it. Whether the guest would dissolve or precipitate isn't tested.", "known_errors": "In our tests on 14 cases in metals, twice the area moved the lowest segregation energy by 0.04 eV on average (6% of the mean size, and at most 0.20 eV), and the change in the work of separation by 0.05 eV on average (5% of the mean size, and at most 0.39 eV). Harder searches on other potentials found a form over 0.05 eV lower, in the bulk or at the boundary, in none of 40 random cases, and on the faces in 1 of 40.", "lab_check": "This sort missed its lab check, of segregation energies in metals. Differences between guests' enthalpies in one metal were off by 0.43 eV, or 139% of their measured size. The median of three of our higher-energy boundaries stood for a polycrystal. Ours is the lowest site's energy at 0 K, while a measurement is made hot, and averages over many sites.", "clean_boundary": {"method": "r²SCAN", "crystal": "fcc", "sigma": 3, "disorientation_deg": 60.0, "energy_J_m2": 0.969, "excess_volume_A": 0.21, "work_of_separation_J_m2": 4.25, "roomiest_hole_radius_A": 2.03, "roomiest_hole_radius_in_the_bulk_A": 1.9, "repeat_in_coincidence_cells": 1, "found_by": "A search of 2,551 trials on interatomic potentials, ranked by the learned PET-MAD, varied the grains' slide, the boundary's number of atoms and its repeat, at the crystal's composition. r²SCAN relaxed the lowest candidates, and this is the lowest of those that ended soundly, or the simplest that ties with it."}, "in_the_perfect_crystal": [{"form": "in place of Rh", "r²SCAN": {"site_without_the_guest": {"neighbours": "12 Rh at a mean 2.69 Å", "Voronoi_volume_A3": 13.7}, "guest_to_neighbours_A": {"Rh": [2.69, 2.69, 2.69, 2.69, 2.69, 2.69, 2.69, 2.69, 2.69, 2.69, 2.69, 2.69]}, "guest_Voronoi_volume_A3": 13.7, "largest_move_of_the_host_A": 0.01, "guest_Bader_charge_e": 0.52}}], "at_the_boundary": [{"form": "in place of Rh, 1.4 Å from the plane", "such_places_per_nm2": 11.31, "r²SCAN": {"site_without_the_guest": {"neighbours": "11 Rh at a mean 2.65 Å", "Voronoi_volume_A3": 13.8}, "guest_to_neighbours_A": {"Rh": [2.58, 2.58, 2.63, 2.63, 2.64, 2.65, 2.65, 2.68, 2.68, 2.71, 2.71]}, "guest_Voronoi_volume_A3": 13.8, "largest_move_of_the_host_A": 0.03, "guest_Bader_charge_e": 0.47, "segregation_energy_eV": -0.11}}, {"form": "in place of Rh, 3.6 Å from the plane", "such_places_per_nm2": 11.31, "r²SCAN": {"site_without_the_guest": {"neighbours": "12 Rh at a mean 2.69 Å", "Voronoi_volume_A3": 13.7}, "guest_to_neighbours_A": {"Rh": [2.65, 2.65, 2.66, 2.66, 2.67, 2.67, 2.67, 2.71, 2.71, 2.71, 2.71, 2.79]}, "guest_Voronoi_volume_A3": 13.7, "largest_move_of_the_host_A": 0.03, "guest_Bader_charge_e": 0.51, "segregation_energy_eV": -0.09}}, {"form": "in place of Rh, 0.5 Å from the plane", "such_places_per_nm2": 11.31, "r²SCAN": {"site_without_the_guest": {"neighbours": "10 Rh at a mean 2.65 Å", "Voronoi_volume_A3": 14.6}, "guest_to_neighbours_A": {"Rh": [2.57, 2.57, 2.64, 2.64, 2.66, 2.66, 2.7, 2.71, 2.71, 2.75]}, "guest_Voronoi_volume_A3": 14.8, "largest_move_of_the_host_A": 0.05, "guest_Bader_charge_e": 0.48, "segregation_energy_eV": -0.08}}, {"form": "in place of Rh, 2.0 Å from the plane (the roomiest site)", "such_places_per_nm2": 11.31, "r²SCAN": {"site_without_the_guest": {"neighbours": "11 Rh at a mean 2.70 Å", "Voronoi_volume_A3": 14.8}, "guest_to_neighbours_A": {"Rh": [2.64, 2.68, 2.68, 2.68, 2.68, 2.7, 2.7, 2.73, 2.77, 2.77, 2.83]}, "guest_Voronoi_volume_A3": 15.0, "largest_move_of_the_host_A": 0.06, "guest_Bader_charge_e": 0.5, "segregation_energy_eV": -0.04}}, {"form": "in place of Rh, 2.8 Å from the plane (the tightest site)", "such_places_per_nm2": 11.31, "r²SCAN": {"site_without_the_guest": {"neighbours": "12 Rh at a mean 2.68 Å", "Voronoi_volume_A3": 13.6}, "guest_to_neighbours_A": {"Rh": [2.62, 2.65, 2.66, 2.66, 2.67, 2.67, 2.7, 2.7, 2.7, 2.7, 2.71, 2.71]}, "guest_Voronoi_volume_A3": 13.6, "largest_move_of_the_host_A": 0.02, "guest_Bader_charge_e": 0.51, "segregation_energy_eV": 0.04}}, {"form": "interstitial, 0.5 Å from the plane", "such_places_per_nm2": 11.31, "r²SCAN": {"nearest_site_of_the_clean_cell_A": 1.98, "guest_to_neighbours_A": {"Rh": [2.28, 2.32, 2.32, 2.42, 2.42, 2.46, 2.46, 2.67]}, "guest_Voronoi_volume_A3": 11.7, "largest_move_of_the_host_A": 0.31, "guest_Bader_charge_e": 0.39, "segregation_energy_eV": 1.8}}], "lowest_form": {"segregation_energy_eV": {"r²SCAN": -0.11, "PBEsol": -0.14, "RPBE": -0.1}, "agreement": "The methods agree on the sign. In r²SCAN, PBEsol and RPBE the boundary binds the guest. They span 0.04 eV, or 29% of the largest."}, "cohesion": {"method": "The cell is parted at the weakest cut that was found for the clean boundary (others may be as weak) by 13 Å of vacuum, with a dipole correction, and relaxed. The change in the work of separation is the guest's energy on the faces less that in its lowest form at the boundary (Rice and Wang's measure), so a positive one strengthens it and a negative one embrittles it. This is ideal brittle parting, with no plasticity, and it matters only as far as the guest gathers there. r²SCAN relaxed 4 of the potential's forms on the faces.", "lab_check": "This sort passed its lab check, of the sign of a guest's effect on cohesion in metals. Most of those measurements are loose, and the size of the change is unchecked.", "with_the_guest_in_its_lowest_form_on_or_just_under_either_face": {"form": "in place of Rh, in the outermost plane of a face", "r²SCAN": {"site_without_the_guest": {"neighbours": "7 Rh at a mean 2.64 Å"}, "guest_to_neighbours_A": {"Rh": [2.62, 2.62, 2.64, 2.64, 2.68, 2.73, 2.73]}, "largest_move_of_the_host_A": 0.04, "guest_Bader_charge_e": 0.34, "change_in_work_function_eV": -0.07, "segregation_energy_eV": -0.75}, "change_in_work_of_separation_eV_per_guest": {"r²SCAN": -0.63, "PBEsol": -0.75, "RPBE": -0.63}, "at_this_coverage": {"r²SCAN": {"J_m2": -0.14, "percent_of_the_clean_work": -3.4}}, "agreement": "The methods agree on the sign. In r²SCAN, PBEsol and RPBE it lowers the work of separation of the boundary. They span 0.12 eV, or 16% of the largest."}, "with_the_guest_left_where_that_cut_finds_it": {"form": "in place of Rh, 0.6 Å beneath the outermost plane of a face, though open to the vacuum", "r²SCAN": {"site_without_the_guest": {"neighbours": "9 Rh at a mean 2.66 Å"}, "guest_to_neighbours_A": {"Rh": [2.62, 2.62, 2.63, 2.63, 2.71, 2.71, 2.76, 2.77, 2.81]}, "largest_move_of_the_host_A": 0.05, "guest_Bader_charge_e": 0.45, "change_in_work_function_eV": -0.07, "segregation_energy_eV": -0.56}, "change_in_work_of_separation_eV_per_guest": {"r²SCAN": -0.45, "PBEsol": -0.49, "RPBE": -0.44}, "at_this_coverage": {"r²SCAN": {"J_m2": -0.1, "percent_of_the_clean_work": -2.4}}, "agreement": "The methods agree on the sign. In r²SCAN, PBEsol and RPBE it lowers the work of this parting, which isn't the easiest. They span 0.05 eV, or 10% of the largest."}}, "structure": {"about": "The lowest form at the boundary, relaxed in r²SCAN, in Å, from the guest outwards. The boundary is normal to z.", "cell": [[5.375, 6.583, 0.0], [-5.375, 6.583, 0.0], [0.0, 0.0, 25.238]], "atoms": "Zn 0.00 0.00 0.00; Rh 1.34 1.17 1.87; Rh -1.34 1.17 1.87; Rh 1.35 -2.10 0.81; Rh -1.35 -2.10 0.81; Rh 0.00 -2.19 -1.47; Rh -1.35 0.01 -2.27; Rh 1.35 0.01 -2.27; Rh -1.34 2.23 -0.62; Rh 1.34 2.24 -0.62; Rh 2.71 0.00 0.01; Rh -2.71 0.00 0.01; Rh 0.00 2.20 -2.97; Rh 1.34 -1.07 3.33; Rh -1.35 -1.07 3.33; Rh -2.68 -2.18 -1.46; Rh 2.68 -2.18 -1.46; Rh 0.00 -3.28 2.68; Rh 0.00 3.29 2.69; Rh 0.00 1.10 4.15; Rh -2.68 2.21 -2.97; Rh 2.69 2.21 -2.97; Rh -1.34 -2.18 -3.80; Rh 1.34 -2.18 -3.80; Rh 0.00 0.01 -4.59; Rh -1.34 -4.34 -0.61; Rh 1.34 -4.34 -0.61; Rh 4.02 1.18 1.89; Rh -4.03 1.18 1.89; Rh 0.00 4.39 -1.46; Rh 4.03 0.02 -2.29; Rh -4.03 0.02 -2.29; Rh 1.34 4.46 0.83; Rh -1.34 4.46 0.83; Rh -2.68 -3.28 2.70; Rh 2.68 -3.28 2.70; Rh 2.69 1.11 4.17; Rh -2.69 1.11 4.17; Rh 0.00 -4.38 -2.98; Rh -2.69 0.01 -4.60; Rh 4.03 -1.06 3.32; Rh -4.03 -1.06 3.32; Rh 2.69 0.01 -4.60; Rh 0.00 -1.08 5.69; Rh -1.34 2.21 -5.31; Rh 1.34 2.21 -5.31; Rh -1.34 4.40 -3.79; Rh 1.34 4.40 -3.79; Rh 1.34 -3.27 5.00; Rh -1.34 -3.27 5.00; Rh 1.35 3.31 4.99; Rh -1.35 3.31 4.99; Rh -2.69 -1.08 5.69; Rh 2.69 -1.08 5.69; Rh 0.00 -2.18 -6.11; Rh 0.00 -6.57 0.01; Rh 1.34 1.11 6.50; Rh -1.34 1.11 6.50; Rh 0.00 -5.47 4.16; Rh 1.35 -4.37 -5.31; Rh -1.34 -4.37 -5.31; Rh -2.69 -2.19 -6.12; Rh 2.69 -2.19 -6.12; Rh -1.34 0.00 -6.93; Rh 1.34 0.00 -6.93; Rh 0.00 4.40 -6.11; Rh -4.03 1.11 6.50; Rh 4.03 1.11 6.50; Rh 0.00 5.50 5.69; Rh 0.00 2.19 -7.62; Rh -4.03 0.00 -6.92; Rh 4.03 0.00 -6.92; Rh 0.00 3.30 7.30; Rh 0.00 -3.28 7.31; Rh 0.00 -6.57 -4.59; Rh -1.34 -1.08 8.02; Rh 1.34 -1.08 8.02; Rh -2.68 2.19 -7.62; Rh 2.69 2.19 -7.62; Rh -2.69 -3.28 7.30; Rh 2.69 -3.28 7.30; Rh 0.00 -4.39 -7.62; Rh -1.34 -2.18 -8.45; Rh 1.35 -2.18 -8.45; Rh 0.00 1.11 8.82; Rh -4.03 -1.08 8.02; Rh 4.03 -1.08 8.02; Rh -2.69 1.11 8.82; Rh 2.69 1.11 8.82; Rh 0.00 -0.02 -9.29; Rh -1.34 4.40 -8.45; Rh 1.34 4.40 -8.45; Rh -2.69 -0.02 -9.29; Rh 2.69 -0.02 -9.29; Rh -1.34 2.21 -9.92; Rh 1.35 2.21 -9.92; Rh -1.34 -3.29 9.64; Rh 1.34 -3.29 9.64; Rh -1.34 3.30 9.63; Rh 1.35 3.30 9.63; Rh 0.00 -5.47 8.82; Rh 0.00 -1.10 10.33; Rh -2.69 -1.10 10.33; Rh 2.69 -1.10 10.33; Rh -1.34 -4.37 -9.92; Rh 1.35 -4.37 -9.92; Rh 0.00 -2.25 -10.73; Rh -2.69 -2.25 -10.73; Rh 2.69 -2.25 -10.73; Rh -1.34 1.11 11.16; Rh 1.34 1.11 11.16; Rh 0.00 6.57 -9.29; Rh 0.00 4.34 -10.73; Rh 0.00 5.48 10.33; Rh 0.00 1.04 -11.80; Rh -4.03 1.11 11.16; Rh 4.03 1.11 11.16; Rh -2.69 1.04 -11.80; Rh 2.69 1.04 -11.80; Rh 0.00 3.28 12.00; Rh 0.00 -3.31 12.00; Rh -2.69 3.28 12.00; Rh 2.69 3.28 12.00; Rh -1.34 -1.08 -12.61; Rh 1.35 -1.08 -12.61; Rh 0.00 -5.54 -11.80; Rh -4.03 -1.08 -12.61; Rh 4.03 -1.08 -12.61"}, "run_times": ["relaxations with the learned potential PET-MAD, which propose the guest's sites, 3 runs (108 to 128 atoms): 60 to 134 s each on 16 vCPUs (AMD EPYC, Intel Xeon).", "r²SCAN relaxation, 11 runs (108 to 129 atoms): 100 to 837 s each on 8 vCPUs (AMD EPYC, AMD EPYC 9755, Intel Xeon).", "r²SCAN single point, with a search for lower electronic states, in the DFT code, 2 runs (108 to 128 atoms): 33 to 144 s each on one H200.", "r²SCAN single point, with a search for lower electronic states, in the DFT code, 8 runs (108 to 129 atoms): 470 to 2,201 s each on 16 vCPUs (AMD EPYC, AMD EPYC 9755, Intel Xeon).", "PBEsol stresses of the perfect crystal, for its lattice, in the DFT code (1 atoms): 6 s on 16 vCPUs (AMD EPYC).", "PBEsol single point, with a search for lower electronic states, in the DFT code, 2 runs (108 atoms): 144 to 248 s each on 8 vCPUs (AMD EPYC).", "RPBE stresses of the perfect crystal, for its lattice, in the DFT code (1 atoms): 5 s on 16 vCPUs (AMD EPYC).", "RPBE single point, with a search for lower electronic states, in the DFT code, 2 runs (108 atoms): 247 to 381 s each on 8 vCPUs (AMD EPYC).", "PBEsol single point, with a search for lower electronic states, in the DFT code, 2 runs (128 atoms): 469 to 897 s each on 16 vCPUs (AMD EPYC).", "PBEsol single point, with a search for lower electronic states, in the DFT code (128 atoms): 25 s on one H200.", "RPBE single point, with a search for lower electronic states, in the DFT code, 2 runs (128 atoms): 383 to 710 s each on 16 vCPUs (AMD EPYC, Intel Xeon).", "RPBE single point, with a search for lower electronic states, in the DFT code (128 atoms): 21 s on one H200.", "r²SCAN relaxation (128 atoms): 321 s on 16 vCPUs (AMD EPYC).", "r²SCAN relaxation, 5 runs (128 to 129 atoms): 15 to 26 s each on one H100.", "r²SCAN single point, with a search for lower electronic states, in the DFT code, 3 runs (128 to 129 atoms): 184 to 190 s each on one H100.", "PBEsol single point, with a search for lower electronic states, in the DFT code, 2 runs (128 atoms): 30 s each on one H100.", "RPBE single point, with a search for lower electronic states, in the DFT code, 2 runs (128 atoms): 34 to 35 s each on one H100."]}